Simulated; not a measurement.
{"formula": "Fr3Rb2AuSb2", "space_group": "R-3m", "property": "band gap", "method": {"name": "HSE06, without phonons or spin–orbit coupling, but for the values that name the coupling", "program": "dft", "known_error": "In our tests on 150 semiconductors to which it gave 1 to 4 eV, HSE06 missed the measured gap by 0.3 eV on average, and was up to about 1 eV too narrow in ionic ones."}, "notes": ["The change that spin–orbit coupling makes to the gap is from HSE06 made self-consistent with it.", "In our tests on 16 gaps under 4 eV, HSE06 with the coupling was 0.2 eV narrower than measured on average, and it can be 1 eV narrower in an ionic crystal.", "Coordinates of k are in the reciprocal axes of the conventional cell.", "The remaining notes are on the crystal's structure and ground state.", "Nearly all the compounds of Fr from which the hull is built are copies of like elements' compounds, so a missing competing phase is likelier than usual."], "values": {"band_gap_eV": 1.31, "gap_type": "indirect", "valence_top_at": "zone-boundary point k = (0.5, 0, 0.5)", "conduction_bottom_at": "Γ", "least_direct_gap_eV": 1.72, "least_direct_gap_at": "Γ", "band_gap_with_spin_orbit_eV": 1.17, "least_direct_gap_with_spin_orbit_eV": 1.55}, "structure": {"cell": {"a": 6.356, "c": 29.586}, "sites": [["Fr", "3a", 0, 0, 0], ["Fr", "6c", 0, 0, 0.1387], ["Rb", "6c", 0, 0, 0.284], ["Au", "3b", 0, 0, 0.5], ["Sb", "6c", 0, 0, 0.4098]], "relaxed_in": "r²SCAN+rVV10", "starting_structure": "a guess, made by putting other elements into another crystal's structure, with its cell estimated from like compounds, by learned potentials and a fit to DFT's volumes"}, "ground_state": {"method": "r²SCAN+rVV10", "program": "dft", "energy_above_hull_meV_per_atom": 0, "band_gap_eV": 1.15, "band_gap_with_spin_orbit_eV": 1.05, "magnetic_order": "none"}, "run_times": {"this_property": ["HSE06 single point with band energies (8 atoms, 49 k-points, bands at 4 k-points): 13 s on 32 vCPUs (AMD EPYC).", "HSE06 single point with band energies (8 atoms, 16 k-points, bands at 2 k-points): 30 s on 16 vCPUs (Intel Xeon).", "HSE06+SOC single point with band energies (8 atoms, 16 k-points, bands at 2 k-points): 6.7 min on 32 vCPUs (Intel Xeon).", "Together these used 3.8 vCPU-hours."]}}